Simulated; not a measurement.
{"series": "On surfaces of ZrF₄, a metal atom takes 2 CO", "what_changes": "the face or the site", "about": "These values are gathered from the members' own records, and the series may have further members that aren't given here. A pair of members is compared in the methods that have both. The methods disagree on it if two put it in opposite orders, each by more than any stated margin, and it's otherwise too close to tell if one is within that margin. Signs are counted likewise. A percentage is null where the mean size is within the margin. Agreement between methods doesn't show that they're right.", "quantities": [{"quantity": "the energy to take up the last ligand, in eV", "methods_and_checks": ["A model of a step in thermal atomic layer etching. Materials and reagents are varied systematically, so this pair needn't be a known or workable etch. Each value is the energy of its equation's right side less the left, so a large positive one is a very unfavourable step. What isn't in square brackets is a gas. Each gas is the one written molecule, though some would condense or form dimers, as those of Al and Ga do strongly. Plane-wave PAW DFT, with no zero-point terms. Learned potentials proposed the structures, r²SCAN+rVV10 converged them, and any other method is a single point on those. RPBE has no dispersion term, so can put a state that dispersion binds, as it does a large adsorbed molecule, far too high. This sort of step hasn't been checked against measurements on surfaces. With two or more ligands on the atom, one search alone can miss a far lower form. "], "members": [{"member": "amorphous ZrF₄", "note": "[Zr with 1 CO] + CO → [Zr with 2 CO]. Its own record lists a doubt.", "r²SCAN+rVV10": -0.46, "HSE06-D3(BJ)": -0.55, "rev-vdW-DF2": -0.39, "RPBE": -0.04, "ωB97M-V": -0.41}, {"member": "β-ZrF₄(-111)", "note": "[Zr with 1 CO] + CO → [Zr with 2 CO].", "r²SCAN+rVV10": -0.23, "HSE06-D3(BJ)": -0.15, "rev-vdW-DF2": -0.13, "RPBE": 0.28, "ωB97M-V": -0.17}, {"member": "β-ZrF₄(100)", "note": "[Zr with 1 CO] + CO → [Zr with 2 CO].", "r²SCAN+rVV10": -0.39, "HSE06-D3(BJ)": -0.24, "rev-vdW-DF2": -0.24, "RPBE": 0.36, "ωB97M-V": -0.31}, {"member": "β-ZrF₄(100) with one added ZrF₄ unit", "note": "[Zr with 1 CO] + CO → [Zr with 2 CO]. It starts from a rebuilt surface, 0.06 eV below the prepared one in r²SCAN+rVV10, in which the Zr atom has 6 F as neighbours. HSE06-D3(BJ), rev-vdW-DF2 and above all RPBE put the prepared surface below the rebuilt one, which shifts their values wherever only one side is rebuilt. With 2 CO, 1 of the surface's own F has gone to a new site, and that state's energy includes this, on which the methods can differ much.", "r²SCAN+rVV10": -0.44, "HSE06-D3(BJ)": -0.3, "rev-vdW-DF2": -0.26, "RPBE": 0.41, "ωB97M-V": -0.37}], "agreement": {"margin": 0.03, "all methods but RPBE": {"on_each_member's_sign": {"agree": 4, "disagree": 0}, "on_each_pair's_order": {"agree": 4, "disagree": 0, "too_close_to_tell": 2}}, "all methods": {"on_each_member's_sign": {"agree": 1, "disagree": 3}, "on_each_pair's_order": {"agree": 2, "disagree": 3, "too_close_to_tell": 1}}, "HSE06-D3(BJ) against r²SCAN+rVV10": {"on_each_member's_sign": {"agree": 4, "disagree": 0}, "on_each_pair's_order": {"agree": 5, "disagree": 0, "too_close_to_tell": 1}, "mean_difference": 0.07, "mean_absolute_difference_as_percent_of_the_mean_size": 30.3, "mean_absolute_difference_in_changes_between_members_as_percent_of_their_mean_size": 105.4}, "rev-vdW-DF2 against r²SCAN+rVV10": {"on_each_member's_sign": {"agree": 4, "disagree": 0}, "on_each_pair's_order": {"agree": 4, "disagree": 0, "too_close_to_tell": 2}, "mean_difference": 0.125, "mean_absolute_difference_as_percent_of_the_mean_size": 32.9, "mean_absolute_difference_in_changes_between_members_as_percent_of_their_mean_size": 51.4}, "ωB97M-V against r²SCAN+rVV10": {"on_each_member's_sign": {"agree": 4, "disagree": 0}, "on_each_pair's_order": {"agree": 5, "disagree": 0, "too_close_to_tell": 1}, "mean_difference": 0.065, "mean_absolute_difference_as_percent_of_the_mean_size": 17.1, "mean_absolute_difference_in_changes_between_members_as_percent_of_their_mean_size": 13.5}, "RPBE against r²SCAN+rVV10": {"on_each_member's_sign": {"agree": 1, "disagree": 3}, "on_each_pair's_order": {"agree": 2, "disagree": 3, "too_close_to_tell": 1}, "mean_difference": 0.633, "mean_absolute_difference_as_percent_of_the_mean_size": 166.4, "mean_absolute_difference_in_changes_between_members_as_percent_of_their_mean_size": 206.8}}}, {"quantity": "the energy for the atom to leave with its ligands, in eV", "methods_and_checks": ["A model of a step in thermal atomic layer etching. Materials and reagents are varied systematically, so this pair needn't be a known or workable etch. Each value is the energy of its equation's right side less the left, so a large positive one is a very unfavourable step. What isn't in square brackets is a gas. Each gas is the one written molecule, though some would condense or form dimers, as those of Al and Ga do strongly. Plane-wave PAW DFT, with no zero-point terms. Learned potentials proposed the structures, r²SCAN+rVV10 converged them, and any other method is a single point on those. RPBE has no dispersion term, so can put a state that dispersion binds, as it does a large adsorbed molecule, far too high. This sort of step hasn't been checked against measurements on surfaces. With two or more ligands on the atom, one search alone can miss a far lower form. "], "members": [{"member": "amorphous ZrF₄", "note": "[Zr with 2 CO] → [vacancy] + ZrF₄(CO)₂. Its own record lists a doubt.", "r²SCAN+rVV10": 3.19, "HSE06-D3(BJ)": 3.05, "rev-vdW-DF2": 2.54, "ωB97M-V": 3.15}, {"member": "β-ZrF₄(-111)", "note": "[Zr with 2 CO] → [vacancy] + ZrF₄(CO)₂.", "r²SCAN+rVV10": 2.62, "HSE06-D3(BJ)": 2.24, "rev-vdW-DF2": 1.84, "RPBE": -0.08, "ωB97M-V": 2.58}, {"member": "β-ZrF₄(100)", "note": "[Zr with 2 CO] → [vacancy] + ZrF₄(CO)₂.", "r²SCAN+rVV10": 3.71, "HSE06-D3(BJ)": 3.22, "rev-vdW-DF2": 2.68, "RPBE": 0.01, "ωB97M-V": 3.7}, {"member": "β-ZrF₄(100) with one added ZrF₄ unit", "note": "[Zr with 2 CO] → [vacancy] + ZrF₄(CO)₂. It starts from a rebuilt surface, 0.06 eV below the prepared one in r²SCAN+rVV10, in which the Zr atom has 6 F as neighbours. HSE06-D3(BJ), rev-vdW-DF2 and above all RPBE put the prepared surface below the rebuilt one, which shifts their values wherever only one side is rebuilt. With 2 CO, 1 of the surface's own F has gone to a new site, and that state's energy includes this, on which the methods can differ much.", "r²SCAN+rVV10": 2.37, "HSE06-D3(BJ)": 1.89, "rev-vdW-DF2": 1.54, "RPBE": -0.62, "ωB97M-V": 2.3}]}, {"quantity": "the energy of the whole removal from this site, in eV", "methods_and_checks": ["A model of a step in thermal atomic layer etching. Materials and reagents are varied systematically, so this pair needn't be a known or workable etch. Each value is the energy of its equation's right side less the left, so a large positive one is a very unfavourable step. What isn't in square brackets is a gas. Each gas is the one written molecule, though some would condense or form dimers, as those of Al and Ga do strongly. Plane-wave PAW DFT, with no zero-point terms. Learned potentials proposed the structures, r²SCAN+rVV10 converged them, and any other method is a single point on those. RPBE has no dispersion term, so can put a state that dispersion binds, as it does a large adsorbed molecule, far too high. This sort of step hasn't been checked against measurements on surfaces. With two or more ligands on the atom, one search alone can miss a far lower form. "], "members": [{"member": "amorphous ZrF₄", "note": "[surface] + 2 CO → [vacancy] + ZrF₄(CO)₂. Its own record lists a doubt.", "r²SCAN+rVV10": 2.35, "HSE06-D3(BJ)": 2.21, "rev-vdW-DF2": 1.91, "ωB97M-V": 2.43}, {"member": "β-ZrF₄(-111)", "note": "[surface] + 2 CO → [vacancy] + ZrF₄(CO)₂.", "r²SCAN+rVV10": 2.12, "HSE06-D3(BJ)": 1.89, "rev-vdW-DF2": 1.54, "RPBE": 0.39, "ωB97M-V": 2.2}, {"member": "β-ZrF₄(100)", "note": "[surface] + 2 CO → [vacancy] + ZrF₄(CO)₂.", "r²SCAN+rVV10": 2.83, "HSE06-D3(BJ)": 2.57, "rev-vdW-DF2": 2.08, "RPBE": 0.51, "ωB97M-V": 2.95}, {"member": "β-ZrF₄(100) with one added ZrF₄ unit", "note": "[surface] + 2 CO → [vacancy] + ZrF₄(CO)₂. It starts from a rebuilt surface, 0.06 eV below the prepared one in r²SCAN+rVV10, in which the Zr atom has 6 F as neighbours. HSE06-D3(BJ), rev-vdW-DF2 and above all RPBE put the prepared surface below the rebuilt one, which shifts their values wherever only one side is rebuilt.", "r²SCAN+rVV10": 1.48, "ωB97M-V": 1.58}]}]}